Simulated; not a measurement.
{"material": "Fm-3m Pt(111) on I4₁/a NbO₂(101)", "family": "metals on semiconductors and insulators", "design": {"substrate": "NbO2", "film": "Pt", "fit": 1}, "method": "One abrupt interface between two stoichiometric slabs in vacuum, at 0 K, with the film strained to the substrate. Indices are on the axes of each space group's standard setting. Each crystal was relaxed beforehand in r²SCAN+rVV10 in VASP. The learned potential PET-MAD ranked its faces and endings, and with D3 chose the arrangement, and but for magnetic metals and some other magnets set the film's thinning and inner displacements and each slab's far face, which DFT holds as they are. r²SCAN+rVV10 in our DFT code (PAW, 480 eV, dipole correction) relaxed up to 6 Å on each side of the interface, and the same atoms of each slab alone, for up to three pairs of endings. The values are those of the pair with the highest work of separation less the cost of its two cuts, which is the potential's less what the bare slabs gain in DFT. Band edges are those of the unstrained bulk crystals in HSE06, plus any spin–orbit shift from r²SCAN in VASP, lined up by the atoms' potentials in each slab's middle, and followed to the interface along any field there.", "check_against_measurements": {"summary": "The barriers were compared with published measurements on 249 pairs, whatever face was measured and with a pair's two barriers related by its measured gap, and were 0.45 eV off for electrons and 0.53 for holes (root mean square), with the largest misses on wide gaps. Their differences between two substrates under one metal beat predicting none, though for electrons only narrowly without the gaps of over 5 eV, but those between two metals on one substrate didn't: they were 0.44 eV off against 0.38, though 70% of those measured at 0.2 eV or more had the right sign. The works were compared with those of 62 pairs, mostly from liquid drops on ceramics or glass and then raised by 28% (the median by which the solid metals' calculated surface energies exceed their liquids' measured surface tensions), and were 0.76 J/m² too high on average, most of all on nitrides, SiC and diamond, and their differences were worse than predicting none (1.04 against 0.54 J/m²). The dipole is unchecked. Where two metals' barriers were calculated to differ by 0.65 eV or more, the measured difference was typically a third of that, so a ranking of metals is the calculation's, and may not hold in real contacts. The 25 electron barriers that were calculated at 0.6 eV or less, with 1.5 eV or more for holes, were 0.5 eV too low on average. About a fifth of the library was added after this comparison: most of its magnets, ordered alloys and semimetals, every crystal of over 24 atoms, and those with Pr, Nd or a noble gas. Eleven electron barriers with those metals, seven of them Cr's, were then 0.77 eV off, or 0.43 without Cr on BN, which was 2.2 eV too low. Three more were stopped unfinished.", "properties": {"electron barrier": {"bar": "missed, with an error in a change of substrate of 0.63 eV, against a bar of 0.40 and 1.31 for predicting no change", "least_change_taken_as_resolved": "0.65 eV"}, "hole barrier": {"bar": "missed, with an error in a change of substrate of 0.80 eV, against a bar of 0.40 and 1.71 for predicting no change", "least_change_taken_as_resolved": "0.8 eV"}}, "failed": {"a barrier's change between two metals on one substrate": "an error of 0.44 eV, against a bar of 0.40 and 0.38 for predicting no change", "work of separation": "an error in a change of 1.04 J/m², against a bar of 0.45 and 0.54 for predicting no change"}}, "known_limit": "Against measurements of liquid metals on crystals with a gap, this method's works of separation did worse than predicting no change. They are those of ideal, clean faces, and can be many times the measured ones, above all on diamond, SiC and nitrides. Our DFT code often warns that a k-mesh, which is shifted off Γ, lacks the crystal's symmetry. For 107 bulk crystals with that warning, the HSE06 gaps were within 0.1 eV of VASP's. Its effect on the slabs is untested.", "warnings": ["Only those faces of NbO₂ that have small cells were tried, so it may have one of lower energy.", "Nothing tests how far the two crystals would react in time, or whether this interface could be grown. Other faces, endings or oxygen contents can give very different values."], "caution": "Some of these results are doubtful; see the notes after them.", "substrate": {"formula": "NbO2", "space_group": "I4_1/a", "lattice_lengths_A": [13.685, 13.685, 5.986], "face": "(101)", "cells_in_the_ending": 1, "outer_planes_before_relaxing": "O₂, Nb₂O₄ at 0.8 Å, Nb₂ at 1.0 Å, O₄ at 1.5 Å (the cut goes through a plane of O₃, and leaves it partly filled, with O₂)", "on_the_relaxed_bare_face": "each element's outermost atom lies at a depth of 0.0 Å for O and 1.2 Å for Nb", "hse06_gap_eV": 1.52, "r2scan_rvv10_gap_without_spin_orbit_coupling_eV": 0.72, "spin_orbit_coupling_included": true, "bare_ionisation_energy_eV": 4.75, "bare_electron_affinity_eV": 3.23}, "film": {"formula": "Pt", "space_group": "Fm-3m", "lattice_lengths_A": [3.935, 3.935, 3.935], "face": "(111)", "cells_in_the_ending": 1, "outer_planes_before_relaxing": "Pt, Pt at 2.3 Å", "note": "The lattice lengths are the unstrained crystal's, and the bare levels the strained film's.", "bare_work_function_eV": 5.86}, "fit": "15 cells of Pt(111) on 1 of NbO₂(101), with [4-3-1] along [1-1-1], in 102.2 Å² and 330 atoms; the film is strained by +3.3% and −1.6% in the plane and −0.9% along its normal", "values": {"electron_barrier_eV": 0.35, "hole_barrier_eV": 1.17, "work_of_separation_J_per_m2": 2.11, "shortest_distance_across_A": 2.06, "interface_dipole_eV": 2.28}, "standard_errors": {"electron_barrier_eV": 0.2, "hole_barrier_eV": 0.2, "interface_dipole_eV": 0.2}, "definitions": {"electron_barrier_eV": "The substrate's conduction edge less the Fermi level.", "hole_barrier_eV": "The Fermi level less the substrate's valence edge.", "work_of_separation_J_per_m2": "The energy to part the interface into two relaxed slabs, with the film still strained.", "shortest_distance_across_A": "The shortest distance between an atom of the substrate and one of the film.", "interface_dipole_eV": "How far joining raises the film's levels against the substrate's, from where a common vacuum level puts them.", "standard_errors": "Rough allowances for tied endings, a field in a slab, charge in r²SCAN's bands or a semimetal's gap on the k-mesh. They aren't statistical, and leave out the method's own error."}, "search": ["the learned potential PET-MAD, with D3's dispersion, relaxed 32 placings, and has a work of separation of 2.07 J/m² for this one", "NbO₂ ends, before relaxing and in one cell of its face, in O₂, Nb₂O₄ at 0.8 Å, Nb₂ at 1.0 Å, O₄ at 1.5 Å (the cut goes through a plane of O₃, and leaves it partly filled, with O₂)"], "other_endings": [], "bonding": "shortest distance across 2.06 Å (Pt–O, the film's atom first); contacts within 1.17 times their covalent radii and 0.7 Å of both atoms' shortest: Pt–O 1.0 per nm² at 2.06 Å, Pt–Nb 11.7 per nm² at 2.46–3.10 Å", "structure": {"cell_A": [[10.129, 0.0, 0.0], [0.884, 10.091, 0.0], [0.0, 0.0, 53.76]], "symbols": "O O Nb O O O O Nb Nb Nb O O O O Nb O O O O Nb Nb Nb O O O O Nb Nb Nb O O O O Nb O O O O Nb Nb Nb O O O O Nb O O O O Nb O O O O Nb Nb Nb O O O O Nb O O O O Nb Nb Nb O O O O Nb Nb Nb O O O O Nb O O O O Nb Nb Nb O O O O Nb O O O O Nb O O O O Nb Nb Nb O O O O Nb O O O O Nb Nb Nb O O O O Nb Nb Nb O O O O Nb O O O O Nb Nb Nb O O O O Nb O O O O Nb O O O O Nb Nb Nb O O O O Nb O O O O Nb Nb Nb O O O O Nb Nb Nb O O O O Nb O O O O Nb Nb Nb O O O O Nb O O O O Nb O O O O Nb Nb Nb O O O O Nb O O O O Nb Nb Nb O O O O Nb Nb Nb O O O O Nb O O O O Nb Nb Nb O O O O Nb O O Pt Pt Pt Pt Pt Pt Pt Pt Pt Pt Pt Pt Pt Pt Pt Pt Pt Pt Pt Pt Pt Pt Pt Pt Pt Pt Pt Pt Pt Pt Pt Pt Pt Pt Pt Pt Pt Pt Pt Pt Pt Pt Pt Pt Pt Pt Pt Pt Pt Pt Pt Pt Pt Pt Pt Pt Pt Pt Pt Pt Pt Pt Pt Pt Pt Pt Pt Pt Pt Pt Pt Pt Pt Pt Pt Pt Pt Pt Pt Pt Pt Pt Pt Pt Pt Pt Pt Pt Pt Pt", "substrate_atoms": 240, "positions_from_the_learned_potential_A": [[6.45, 8.14, 6.66], [0.94, 3.19, 6.68], [2.05, 4.2, 7.75], [6.2, 5.37, 7.38], [8.22, 3.2, 7.38], [0.71, 0.34, 7.36], [3.57, 8.2, 7.37], [7.59, 9.23, 7.65], [9.63, 1.87, 7.62], [5.02, 6.9, 7.63], [0.81, 7.72, 8.17], [5.43, 2.7, 8.16], [8.15, 0.49, 7.84], [3.5, 5.51, 7.91], [6.8, 3.91, 8.45], [8.26, 7.81, 8.76], [5.3, 0.01, 8.6], [2.73, 2.77, 8.8], [0.69, 5.03, 8.79], [2.17, 8.96, 8.41], [4.08, 1.42, 9.09], [9.59, 6.47, 9.15], [10.16, 2.32, 9.44], [5.5, 7.43, 9.46], [2.61, 0.04, 9.54], [8.08, 5.12, 9.58], [8.61, 1.06, 9.96], [4.17, 5.98, 10.0], [6.91, 8.74, 10.14], [7.34, 2.48, 10.11], [5.44, 4.58, 10.14], [2.69, 7.57, 10.17], [0.85, 9.59, 10.16], [1.38, 3.6, 10.35], [4.71, 1.99, 10.83], [10.17, 7.03, 10.93], [2.69, 4.85, 11.0], [8.25, 9.83, 11.03], [3.31, 0.56, 11.39], [8.63, 5.79, 11.43], [1.5, 8.33, 11.45], [5.5, 9.2, 11.58], [7.3, 7.23, 11.51], [9.99, 4.25, 11.6], [1.92, 2.04, 11.59], [6.03, 3.2, 11.76], [4.57, 6.53, 12.0], [9.2, 1.44, 12.0], [7.37, 4.43, 12.36], [2.74, 9.46, 12.39], [0.4, 2.7, 12.72], [4.51, 3.9, 12.86], [6.58, 1.63, 12.87], [10.12, 8.79, 12.9], [1.84, 6.77, 12.91], [5.82, 7.66, 13.0], [7.89, 0.07, 13.06], [3.07, 5.31, 13.08], [9.22, 6.12, 13.46], [3.71, 1.07, 13.48], [7.26, 8.97, 13.63], [1.72, 3.9, 13.72], [5.05, 2.31, 14.07], [6.58, 6.26, 14.23], [4.5, 8.53, 14.24], [0.94, 1.35, 14.28], [9.22, 3.36, 14.28], [10.45, 7.25, 14.4], [3.07, 9.98, 14.43], [7.87, 4.72, 14.45], [8.46, 0.78, 14.85], [3.8, 5.79, 14.97], [1.75, 8.57, 14.98], [6.33, 3.49, 15.1], [7.8, 9.65, 15.5], [2.47, 4.38, 15.52], [5.23, 7.11, 15.55], [5.57, 0.91, 15.67], [3.72, 2.92, 15.67], [1.04, 5.83, 15.71], [9.09, 8.1, 15.72], [9.74, 1.97, 15.88], [2.94, 0.38, 16.23], [8.42, 5.39, 16.32], [0.96, 3.2, 16.47], [6.46, 8.24, 16.49], [2.47, 9.05, 16.87], [6.9, 4.21, 16.89], [9.86, 6.7, 16.95], [3.71, 7.59, 17.04], [5.56, 5.58, 17.05], [8.21, 2.65, 17.08], [0.15, 0.37, 17.09], [4.26, 1.57, 17.23], [2.8, 4.9, 17.56], [8.3, 9.93, 17.59], [5.61, 2.81, 17.85], [0.97, 7.84, 17.87], [8.76, 1.08, 18.2], [2.74, 2.28, 18.34], [4.81, 0.01, 18.36], [8.35, 7.17, 18.39], [10.2, 5.15, 18.39], [4.05, 6.04, 18.48], [7.0, 8.54, 18.54], [1.3, 3.69, 18.57], [7.45, 4.5, 18.95], [2.82, 9.54, 18.96], [5.49, 7.35, 19.11], [10.08, 2.28, 19.2], [3.28, 0.68, 19.56], [4.82, 4.64, 19.71], [2.74, 6.91, 19.73], [10.19, 9.82, 19.76], [7.45, 1.74, 19.77], [8.68, 5.63, 19.88], [1.31, 8.36, 19.92], [6.11, 3.1, 19.94], [7.58, 9.25, 20.33], [2.03, 4.17, 20.45], [10.11, 6.95, 20.47], [4.56, 1.87, 20.59], [6.03, 8.03, 20.98], [0.7, 2.76, 21.0], [3.46, 5.49, 21.03], [4.69, 9.38, 21.15], [1.95, 1.3, 21.16], [9.4, 4.21, 21.19], [7.32, 6.48, 21.21], [7.97, 0.35, 21.36], [2.06, 8.85, 21.71], [6.65, 3.77, 21.81], [9.32, 1.58, 21.95], [4.69, 6.62, 21.97], [0.7, 7.43, 22.35], [5.13, 2.59, 22.38], [8.09, 5.08, 22.43], [1.94, 5.97, 22.52], [3.79, 3.95, 22.53], [6.44, 1.03, 22.56], [9.4, 8.84, 22.57], [3.37, 10.04, 22.72], [1.04, 3.28, 23.04], [6.53, 8.31, 23.07], [3.84, 1.19, 23.33], [9.34, 6.22, 23.36], [7.88, 9.55, 23.69], [0.97, 0.66, 23.83], [3.93, 8.48, 23.84], [6.58, 5.55, 23.87], [8.43, 3.53, 23.88], [2.28, 4.42, 23.97], [5.24, 6.92, 24.02], [9.67, 2.07, 24.05], [5.68, 2.88, 24.43], [1.05, 7.92, 24.45], [3.72, 5.73, 24.6], [8.31, 0.66, 24.69], [2.4, 9.15, 25.04], [3.05, 3.02, 25.2], [0.97, 5.29, 25.21], [8.42, 8.2, 25.25], [5.69, 0.12, 25.25], [6.91, 4.01, 25.37], [9.67, 6.74, 25.4], [4.34, 1.48, 25.42], [5.81, 7.63, 25.82], [0.26, 2.55, 25.93], [8.34, 5.33, 25.95], [2.79, 0.25, 26.07], [4.26, 6.41, 26.46], [9.07, 1.14, 26.49], [1.69, 3.87, 26.52], [2.92, 7.76, 26.63], [1.07, 9.77, 26.64], [7.64, 2.59, 26.68], [5.56, 4.86, 26.69], [7.09, 8.82, 26.84], [10.42, 7.23, 27.2], [4.88, 2.15, 27.29], [8.43, 10.05, 27.44], [2.92, 5.0, 27.45], [9.07, 5.81, 27.84], [3.37, 0.96, 27.86], [6.32, 3.46, 27.92], [10.3, 4.35, 28.01], [2.02, 2.33, 28.02], [5.56, 9.5, 28.05], [7.63, 7.22, 28.06], [1.61, 8.42, 28.2], [9.36, 1.66, 28.51], [4.76, 6.67, 28.55], [2.94, 9.71, 28.87], [7.61, 4.58, 28.89], [6.1, 7.91, 29.14], [10.21, 9.13, 29.32], [2.18, 6.89, 29.34], [4.85, 3.91, 29.43], [6.62, 1.94, 29.44], [0.49, 2.78, 29.41], [3.47, 5.28, 29.51], [7.86, 0.42, 29.55], [3.92, 1.26, 29.94], [9.46, 6.31, 29.93], [1.86, 4.18, 30.0], [7.46, 9.03, 30.15], [0.83, 7.75, 30.65], [1.13, 1.51, 30.64], [9.49, 3.55, 30.74], [6.65, 6.52, 30.69], [4.81, 8.6, 30.72], [5.39, 2.56, 31.08], [8.09, 5.27, 30.8], [2.77, 0.02, 30.77], [3.96, 5.94, 31.36], [8.63, 0.94, 31.3], [6.79, 3.84, 31.47], [2.1, 8.9, 31.48], [2.36, 4.77, 31.84], [8.09, 9.58, 31.96], [9.9, 2.11, 32.38], [1.1, 6.15, 32.1], [9.47, 8.19, 32.1], [5.93, 0.96, 31.87], [3.65, 3.15, 31.74], [5.34, 7.17, 32.36], [8.57, 5.55, 32.63], [2.91, 0.62, 32.62], [6.73, 8.36, 32.72], [1.41, 3.14, 32.8], [6.88, 3.99, 33.67], [2.58, 9.33, 33.73], [3.32, 2.4, 33.65], [8.47, 2.85, 33.28], [0.28, 0.6, 33.28], [3.93, 7.96, 33.27], [5.9, 5.66, 33.28], [9.81, 6.73, 33.7], [1.2, 8.0, 33.89], [5.32, 2.88, 33.31], [8.52, 9.17, 47.1], [10.07, 8.73, 44.83], [7.01, 9.64, 42.61], [8.56, 9.2, 40.4], [10.1, 8.78, 38.15], [8.82, 7.73, 35.73], [1.15, 9.84, 47.1], [2.7, 9.4, 44.83], [8.88, 0.22, 42.61], [1.21, 9.9, 40.37], [2.73, 9.45, 38.12], [1.53, 8.37, 35.94], [3.03, 0.42, 47.1], [5.46, 10.07, 44.83], [1.51, 0.89, 42.61], [3.07, 0.46, 40.37], [4.63, 0.05, 38.15], [4.32, 9.07, 35.84], [5.79, 1.09, 47.1], [7.33, 0.65, 44.83], [4.27, 1.56, 42.61], [5.83, 1.14, 40.38], [7.39, 0.72, 38.16], [7.07, 9.74, 35.79], [8.55, 1.77, 47.1], [10.09, 1.33, 44.83], [7.03, 2.24, 42.61], [8.59, 1.8, 40.39], [10.19, 1.39, 38.1], [8.87, 0.31, 35.89], [1.18, 2.44, 47.1], [2.72, 2.0, 44.83], [9.79, 2.91, 42.61], [1.22, 2.47, 40.38], [2.79, 2.08, 38.13], [1.7, 1.07, 35.71], [3.94, 3.11, 47.1], [5.48, 2.67, 44.83], [2.43, 3.58, 42.61], [3.98, 3.16, 40.38], [5.54, 2.75, 38.17], [4.4, 1.64, 35.83], [6.7, 3.78, 47.1], [8.24, 3.35, 44.83], [5.19, 4.26, 42.61], [6.76, 3.84, 40.39], [8.33, 3.42, 38.17], [7.1, 2.33, 35.86], [9.46, 4.46, 47.1], [0.88, 4.02, 44.83], [7.95, 4.93, 42.61], [9.51, 4.5, 40.39], [0.95, 4.07, 38.12], [9.88, 2.96, 35.9], [2.09, 5.13, 47.1], [3.64, 4.69, 44.83], [0.58, 5.6, 42.61], [2.11, 5.16, 40.38], [3.68, 4.74, 38.15], [2.59, 3.75, 35.64], [4.85, 5.8, 47.1], [6.4, 5.36, 44.83], [3.34, 6.27, 42.61], [4.89, 5.84, 40.41], [6.48, 5.45, 38.18], [5.31, 4.39, 35.91], [7.61, 6.48, 47.1], [9.16, 6.04, 44.83], [6.1, 6.95, 42.61], [7.66, 6.53, 40.39], [9.23, 6.1, 38.12], [8.02, 5.02, 35.79], [10.37, 7.15, 47.1], [1.79, 6.71, 44.83], [8.86, 7.62, 42.61], [10.43, 7.21, 40.38], [1.81, 6.74, 38.14], [0.63, 5.57, 35.7], [3.0, 7.82, 47.1], [4.55, 7.38, 44.83], [1.49, 8.29, 42.61], [3.04, 7.86, 40.39], [4.59, 7.46, 38.16], [3.43, 6.33, 35.92], [5.76, 8.49, 47.1], [7.31, 8.05, 44.83], [4.25, 8.96, 42.61], [5.78, 8.53, 40.4], [7.37, 8.13, 38.17], [6.15, 7.08, 35.93]], "relaxed_positions_A": [[6.45, 8.14, 6.66], [0.94, 3.19, 6.68], [2.05, 4.2, 7.75], [6.2, 5.37, 7.38], [8.22, 3.2, 7.38], [0.71, 0.34, 7.36], [3.57, 8.2, 7.37], [7.59, 9.23, 7.65], [9.63, 1.87, 7.62], [5.02, 6.9, 7.63], [0.81, 7.72, 8.17], [5.43, 2.7, 8.16], [8.15, 0.49, 7.84], [3.5, 5.51, 7.91], [6.8, 3.91, 8.45], [8.26, 7.81, 8.76], [5.3, 0.01, 8.6], [2.73, 2.77, 8.8], [0.69, 5.03, 8.79], [2.17, 8.96, 8.41], [4.08, 1.42, 9.09], [9.59, 6.47, 9.15], [10.16, 2.32, 9.44], [5.5, 7.43, 9.46], [2.61, 0.04, 9.54], [8.08, 5.12, 9.58], [8.61, 1.06, 9.96], [4.17, 5.98, 10.0], [6.91, 8.74, 10.14], [7.34, 2.48, 10.11], [5.44, 4.58, 10.14], [2.69, 7.57, 10.17], [0.85, 9.59, 10.16], [1.38, 3.6, 10.35], [4.71, 1.99, 10.83], [10.17, 7.03, 10.93], [2.69, 4.85, 11.0], [8.25, 9.83, 11.03], [3.31, 0.56, 11.39], [8.63, 5.79, 11.43], [1.5, 8.33, 11.45], [5.5, 9.2, 11.58], [7.3, 7.23, 11.51], [9.99, 4.25, 11.6], [1.92, 2.04, 11.59], [6.03, 3.2, 11.76], [4.57, 6.53, 12.0], [9.2, 1.44, 12.0], [7.37, 4.43, 12.36], [2.74, 9.46, 12.39], [0.4, 2.7, 12.72], [4.51, 3.9, 12.86], [6.58, 1.63, 12.87], [10.12, 8.79, 12.9], [1.84, 6.77, 12.91], [5.82, 7.66, 13.0], [7.89, 0.07, 13.06], [3.07, 5.31, 13.08], [9.22, 6.12, 13.46], [3.71, 1.07, 13.48], [7.26, 8.97, 13.63], [1.72, 3.9, 13.72], [5.05, 2.31, 14.07], [6.58, 6.26, 14.23], [4.5, 8.53, 14.24], [0.94, 1.35, 14.28], [9.22, 3.36, 14.28], [10.45, 7.25, 14.4], [3.07, 9.98, 14.43], [7.87, 4.72, 14.45], [8.46, 0.78, 14.85], [3.8, 5.79, 14.97], [1.75, 8.57, 14.98], [6.33, 3.49, 15.1], [7.8, 9.65, 15.5], [2.47, 4.38, 15.52], [5.23, 7.11, 15.55], [5.57, 0.91, 15.67], [3.72, 2.92, 15.67], [1.04, 5.83, 15.71], [9.09, 8.1, 15.72], [9.74, 1.97, 15.88], [2.94, 0.38, 16.23], [8.42, 5.39, 16.32], [0.96, 3.2, 16.47], [6.46, 8.24, 16.49], [2.47, 9.05, 16.87], [6.9, 4.21, 16.89], [9.86, 6.7, 16.95], [3.71, 7.59, 17.04], [5.56, 5.58, 17.05], [8.21, 2.65, 17.08], [0.15, 0.37, 17.09], [4.26, 1.57, 17.23], [2.8, 4.9, 17.56], [8.3, 9.93, 17.59], [5.61, 2.81, 17.85], [0.97, 7.84, 17.87], [8.76, 1.08, 18.2], [2.74, 2.28, 18.34], [4.81, 0.01, 18.36], [8.35, 7.17, 18.39], [10.2, 5.15, 18.39], [4.05, 6.04, 18.48], [7.0, 8.54, 18.54], [1.3, 3.69, 18.57], [7.45, 4.5, 18.95], [2.82, 9.54, 18.96], [5.49, 7.35, 19.11], [10.08, 2.28, 19.2], [3.28, 0.68, 19.56], [4.82, 4.64, 19.71], [2.74, 6.91, 19.73], [10.19, 9.82, 19.76], [7.45, 1.74, 19.77], [8.68, 5.63, 19.88], [1.31, 8.36, 19.92], [6.11, 3.1, 19.94], [7.58, 9.25, 20.33], [2.03, 4.17, 20.45], [10.11, 6.95, 20.47], [4.56, 1.87, 20.59], [6.03, 8.03, 20.98], [0.7, 2.76, 21.0], [3.46, 5.49, 21.03], [4.69, 9.38, 21.15], [1.95, 1.3, 21.16], [9.4, 4.21, 21.19], [7.32, 6.48, 21.21], [7.97, 0.35, 21.36], [2.06, 8.85, 21.71], [6.65, 3.77, 21.81], [9.32, 1.58, 21.95], [4.69, 6.62, 21.97], [0.7, 7.43, 22.35], [5.13, 2.59, 22.38], [8.09, 5.08, 22.43], [1.94, 5.97, 22.52], [3.79, 3.95, 22.53], [6.44, 1.03, 22.56], [9.4, 8.84, 22.57], [3.37, 10.04, 22.72], [1.04, 3.28, 23.04], [6.53, 8.31, 23.07], [3.84, 1.19, 23.33], [9.34, 6.22, 23.36], [7.88, 9.55, 23.69], [0.97, 0.66, 23.83], [3.93, 8.48, 23.84], [6.58, 5.55, 23.87], [8.43, 3.53, 23.88], [2.28, 4.42, 23.97], [5.24, 6.92, 24.02], [9.67, 2.07, 24.05], [5.68, 2.88, 24.43], [1.05, 7.92, 24.45], [3.72, 5.73, 24.6], [8.31, 0.66, 24.69], [2.4, 9.15, 25.04], [3.05, 3.02, 25.2], [0.97, 5.29, 25.21], [8.42, 8.2, 25.25], [5.69, 0.12, 25.25], [6.91, 4.01, 25.37], [9.67, 6.74, 25.4], [4.34, 1.48, 25.42], [5.81, 7.63, 25.82], [0.26, 2.55, 25.93], [8.34, 5.33, 25.95], [2.79, 0.25, 26.07], [4.26, 6.41, 26.46], [9.07, 1.14, 26.49], [1.69, 3.87, 26.52], [2.92, 7.76, 26.63], [1.07, 9.77, 26.64], [7.64, 2.59, 26.68], [5.56, 4.86, 26.69], [7.09, 8.82, 26.84], [10.42, 7.23, 27.2], [4.88, 2.15, 27.29], [8.43, 10.05, 27.44], [2.92, 5.0, 27.45], [9.07, 5.81, 27.84], [3.37, 0.96, 27.86], [6.32, 3.46, 27.92], [10.3, 4.35, 28.01], [2.02, 2.33, 28.02], [5.56, 9.5, 28.05], [7.63, 7.22, 28.06], [1.61, 8.42, 28.2], [9.35, 1.65, 28.51], [4.75, 6.68, 28.56], [2.94, 9.7, 28.87], [7.62, 4.59, 28.86], [6.11, 7.92, 29.15], [10.21, 9.1, 29.32], [2.15, 6.88, 29.34], [4.86, 3.91, 29.43], [6.63, 1.94, 29.4], [0.49, 2.78, 29.43], [3.47, 5.27, 29.52], [7.86, 0.43, 29.53], [3.89, 1.28, 29.94], [9.45, 6.32, 29.93], [1.87, 4.18, 30.01], [7.51, 9.0, 30.17], [0.8, 7.71, 30.67], [1.11, 1.48, 30.63], [9.46, 3.55, 30.71], [6.65, 6.5, 30.68], [4.81, 8.6, 30.71], [5.37, 2.55, 31.08], [8.06, 5.25, 30.79], [2.74, -0.01, 30.79], [3.95, 5.96, 31.32], [8.62, 0.92, 31.28], [6.79, 3.82, 31.43], [2.1, 8.88, 31.47], [2.33, 4.75, 31.89], [8.09, 9.53, 31.97], [9.9, 2.08, 32.38], [1.07, 6.15, 32.11], [9.47, 8.17, 32.13], [5.9, 0.91, 31.78], [3.66, 3.18, 31.78], [5.31, 7.15, 32.36], [8.54, 5.52, 32.63], [2.91, 0.63, 32.61], [6.7, 8.35, 32.68], [1.33, 3.16, 32.74], [6.92, 4.0, 33.68], [2.57, 9.33, 33.76], [3.43, 2.34, 33.7], [8.47, 2.83, 33.29], [0.27, 0.58, 33.3], [3.94, 8.0, 33.27], [5.88, 5.64, 33.27], [9.78, 6.67, 33.74], [1.2, 8.0, 33.94], [5.4, 2.81, 33.25], [8.55, 9.16, 47.08], [10.1, 8.72, 44.82], [7.04, 9.63, 42.59], [8.6, 9.2, 40.4], [10.11, 8.76, 38.17], [8.86, 7.75, 35.75], [1.18, 9.83, 47.08], [2.73, 9.39, 44.82], [8.91, 0.21, 42.59], [1.23, 9.88, 40.36], [2.73, 9.42, 38.12], [1.51, 8.31, 35.95], [3.06, 0.41, 47.08], [5.49, 10.06, 44.82], [1.55, 0.88, 42.59], [3.09, 0.44, 40.36], [4.66, 0.04, 38.16], [4.32, 9.07, 35.87], [5.82, 1.09, 47.08], [7.37, 0.65, 44.82], [4.31, 1.56, 42.59], [5.87, 1.13, 40.38], [7.44, 0.75, 38.18], [7.13, 9.76, 35.87], [8.58, 1.76, 47.08], [10.13, 1.32, 44.82], [7.07, 2.23, 42.59], [8.64, 1.81, 40.39], [10.24, 1.4, 38.13], [8.96, 0.35, 35.96], [1.21, 2.43, 47.08], [2.76, 1.99, 44.82], [9.83, 2.9, 42.59], [1.26, 2.47, 40.37], [2.82, 2.06, 38.13], [1.75, 1.09, 35.72], [3.97, 3.11, 47.08], [5.52, 2.67, 44.82], [2.46, 3.58, 42.59], [4.01, 3.15, 40.38], [5.56, 2.72, 38.17], [4.46, 1.63, 35.85], [6.73, 3.78, 47.08], [8.28, 3.34, 44.82], [5.22, 4.25, 42.59], [6.79, 3.82, 40.37], [8.36, 3.42, 38.15], [7.14, 2.35, 35.88], [9.49, 4.45, 47.08], [0.91, 4.01, 44.82], [7.98, 4.92, 42.59], [9.55, 4.49, 40.37], [1.03, 4.09, 38.09], [9.94, 2.97, 35.93], [2.12, 5.12, 47.08], [3.67, 4.68, 44.82], [0.61, 5.59, 42.59], [2.15, 5.15, 40.38], [3.74, 4.74, 38.16], [2.66, 3.78, 35.59], [4.88, 5.8, 47.08], [6.43, 5.36, 44.82], [3.37, 6.27, 42.59], [4.92, 5.84, 40.4], [6.5, 5.43, 38.17], [5.37, 4.39, 35.9], [7.64, 6.47, 47.08], [9.19, 6.03, 44.82], [6.13, 6.94, 42.59], [7.7, 6.52, 40.37], [9.24, 6.08, 38.12], [8.08, 5.04, 35.75], [10.4, 7.14, 47.08], [1.82, 6.7, 44.82], [8.89, 7.61, 42.59], [10.45, 7.19, 40.39], [1.85, 6.72, 38.16], [0.69, 5.57, 35.7], [3.03, 7.81, 47.08], [4.58, 7.37, 44.82], [1.52, 8.28, 42.59], [3.07, 7.85, 40.38], [4.65, 7.47, 38.19], [3.51, 6.36, 35.97], [5.79, 8.49, 47.08], [7.34, 8.05, 44.82], [4.28, 8.96, 42.59], [5.83, 8.52, 40.41], [7.42, 8.15, 38.18], [6.2, 7.1, 35.94]], "largest_force_eV_per_A": 0.027}, "notes_on_the_results": {"warnings": ["Alone, the slab of NbO₂ has states deep in its gap, as a face that isn't fully reconstructed does. Its bare levels, the dipole and the work may therefore be far from a real surface's, and so may the line-up where the crystals hardly bond.", "The Fermi level has reached r²SCAN's own conduction band, whose carriers hold it back, so the barriers are less sure. The edges are read just behind the relaxed atoms.", "The joined cell has rearranged, moving an atom of Nb in NbO₂ by 1.3 Å, and another search could end elsewhere."]}, "run_times": ["structure search with the learned potential PET-MAD and D3 (330 atoms): 833 s on 16 vCPUs (Intel Xeon).", "r²SCAN+rVV10 potentials and edges of a bulk crystal in our DFT code (48 atoms): 22 s on 16 vCPUs (AMD EPYC).", "HSE06 band edges of a bulk crystal in our DFT code (48 atoms): 22 s on 60 vCPUs (AMD EPYC).", "r²SCAN+rVV10 relaxation of a slab in our DFT code, 4 runs (90 to 330 atoms): 177 to 2,897 s each on 16 vCPUs (AMD EPYC, Intel Xeon).", "r²SCAN+rVV10 single point of a slab in our DFT code, 3 runs (90 to 330 atoms): 45 to 600 s each on 16 vCPUs (AMD EPYC, Intel Xeon)."]}